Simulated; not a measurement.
{"series": "Thermal ALD on CoSi₂(110) with Si2H6", "what_changes": "the metal's precursor", "about": "These values are gathered from the members' own records, and the series may have further members that aren't given here. A pair of members is compared in the methods that have both. The methods disagree on it if two put it in opposite orders, each by more than any stated margin, and it's otherwise too close to tell if one is within that margin. Signs are counted likewise. A percentage is null where the mean size is within the margin. Agreement between methods doesn't show that they're right.", "quantities": [{"quantity": "the lowest temperature at which the film grows, limited or not, in K", "methods_and_checks": ["Our own mean-field simulations of thermal ALD on one face of the film, every 25 °C from 50 to 650 °C, with rate constants from plane-wave DFT: rev-vdW-DF2's structures and vibrations, and each functional's single points. Doses are 10 Pa of the precursor for 2 s and 100 Pa of each co-reactant for 10 s. optB88-vdW is close kin to rev-vdW-DF2, and RPBE has no dispersion, which can give a molecule a false barrier to landing. The model has only the film's own surface and buries free carbon only where a quantity says so, so it can miss the decomposition that ends a real window. It assumes that by-products never return, so that an uphill cycle can run, that a dose of Si or B limits itself, and that just one layer of a compound film can react in a cycle, and mixes freely. It also assumes that H and a co-reactant's own species don't crowd the precursor's, though in DFT's layers they do. Many windows rest on that, so a note gives rev-vdW-DF2's value with shared crowding where it differs. Each cycle has its own list of steps, whose choice can change a carbon-bearing precursor's growth hundreds of times, and decide whether there is any. A full layer can jam, since a step's products need their whole size in it, which can give a false lack of growth. Growth can be very sensitive to those sizes: making one residue 7% smaller cut one cycle's a hundredfold, and giving fragments that differ only in H their own sizes, in place of one, moved some onsets by over 200 K, in several functionals alike. Growth counts as the film's where it's near its composition, the precursor doesn't go on depositing with its residues, and no one foreign solid stays favoured, with over one atom a nm² of its foreign elements on the face, through all the doses (in unlimited growth, the precursor's) of the last cycle, or of most of the last ones where they swing. One usually is after some dose, so a real film may be impure. Growth doesn't count as self-limited where a longer dose of the precursor, or of a co-reactant with Al or Zn, was found to raise the deposit steeply, to several layers. All four functionals put every checked deposition from a halide, a carbonyl or RuO4 too far uphill, by about half of its enthalpy's mean size, so a lack of growth, or etching, may be false even where they agree. This model missed our pass mark against published processes (70% of each outcome right, and temperatures within 50 K, better than guessing their median and 75% in order). So did an earlier version, whose cases guided its changes. It ran at its own doses, on flat faces, and is fitted to no case, but wasn't built blind to any. Growth counted, self-limited or not, at any temperature that the paper tried, unless one foreign solid stayed favoured. The figures are rev-vdW-DF2's. Its new cases are too few for a pass. Of 6 processes that grew the metal, it grew it in 3, but all of those are just old cases with one more dose. In 6 that grew an oxide or a nitride, it grew no metal, but nothing else either. For 7 precursors, its temperatures of decomposition were a mean 219 K from the published ones (42% of the absolute temperature; +162 K with its sign), or 120 K (23%; +40 K) if their carbon can become graphite, against 85 K for guessing their median. Many of the published ones are only upper bounds, and one is disputed. On the old cases, which are no test of the changes, it grew the metal in 19 of the 24 that did (RPBE in 4, and rev-vdW-DF2 in 2 if every adsorbate crowds every other), and wrongly in 3 of the 11 that didn't. It was off by 78 K (16%; +58 K) in 18 lowest reported temperatures of growth, against 47 K for guessing, and by 267 K (50%; +255 K) in 8 of decomposition, or 126 K (24%; +37 K) with graphite, against 86 K. Temperatures outside 50 to 650 °C count as those ends, and without graphite 9 of the 15 precursors didn't decompose below 650 °C. Most of the processes that grew the metal burn the ligands of Ru, Rh or Ir, and none confirms the model's growth from a chloride, or of a silicide or an aluminide. The model also missed our pass mark on published processes for Co, Cu, Ni, Pt, W and four nitrides, with no silicide or aluminide among them. They were listed beforehand, but the model was then changed after runs on closely related cycles, and a few weren't calculated. In rev-vdW-DF2 it grew the metal in 13 of 15 that did (7 if every adsorbate crowds every other, and 4 in RPBE), though two of those were only a Cu precursor's own decomposition. The count stayed at 13 until more of nitrogen's steps were added, which made it 14, but that came after these results had been seen, so the gain is no test. It grew the metal in just 2 of 12 more that had been set aside as poorer tests. It grew a conducting nitride in 2 of 10 that did, and only from 450 °C. Of 28 that gave an oxide, another nitride or nothing, it wrongly grew the conductor in 11 (4 with that crowding), and nothing in 14. With O₂ or O₃ as the only co-reactant, all 12 processes of Co, Cu, Ni and W really gave oxides, but it gave the metal in 7. It was off by a mean 122 K (23% of the absolute temperature; +89 K with its sign) in 11 lowest reported temperatures of growth, most of all on the nitrides, against 79 K for guessing their median. In 11 temperatures of decomposition, many only bounds and none on Cu or Ni, it was off by 264 K (51%; +264 K), or 135 K (26%; +84 K) with graphite, against 66 K. Those figures count as 650 °C the 2 that didn't grow below that, and the 7 that didn't decompose (1 with graphite)."], "members": [{"member": "Co(CH2CHCH2)(CO)3", "note": "None up to 923 K in rev-vdW-DF2, r²SCAN+rVV10, optB88-vdW and RPBE. The precursor's carbon has no sink in the model's main runs, so any that stays shuts the face, and limits the growth by assumption. A lack of deposition by the precursor alone, or a window's upper end, is therefore no sign that it's stable. In the other limit, if its carbon can also become graphite with no barrier, which may be too easy, the precursor alone first goes on depositing at 475 °C in rev-vdW-DF2. Only bare C atoms and chains become graphite, so any other fragments can jam the face, and delay that by over 100 K."}, {"member": "Co(CO)3(NO)", "note": "None up to 923 K in rev-vdW-DF2, r²SCAN+rVV10, optB88-vdW and RPBE. The precursor's carbon has no sink in the model's main runs, so any that stays shuts the face, and limits the growth by assumption. A lack of deposition by the precursor alone, or a window's upper end, is therefore no sign that it's stable. In the other limit, if its carbon can also become graphite with no barrier, which may be too easy, the precursor alone still stops up to 650 °C in rev-vdW-DF2. Other residues, or fragments that don't reach bare C, can still shut the face, so that is no sign of stability either. Near or below the simulated amounts of N* and O*, DFT's layers rebuild the face or react, so their saturation is unsure, and a real face may go on reacting."}, {"member": "Co(EtCp)2", "note": "None up to 923 K in rev-vdW-DF2, r²SCAN+rVV10, optB88-vdW and RPBE. Any metal from the precursor by itself grows at this compound face's rates, though it would soon cover the face, so such growth may be false. The precursor's carbon has no sink in the model's main runs, so any that stays shuts the face, and limits the growth by assumption. A lack of deposition by the precursor alone, or a window's upper end, is therefore no sign that it's stable. In the other limit, if its carbon can also become graphite with no barrier, which may be too easy, the precursor alone first goes on depositing at 400 °C in rev-vdW-DF2. Only bare C atoms and chains become graphite, so any other fragments can jam the face, and delay that by over 100 K."}, {"member": "Co(Me-amd)2", "note": "None up to 923 K in rev-vdW-DF2, r²SCAN+rVV10, optB88-vdW and RPBE. The precursor's carbon has no sink in the model's main runs, so any that stays shuts the face, and limits the growth by assumption. A lack of deposition by the precursor alone, or a window's upper end, is therefore no sign that it's stable. In the other limit, if its carbon can also become graphite with no barrier, which may be too easy, the precursor alone first goes on depositing at 350 °C in rev-vdW-DF2. Only bare C atoms and chains become graphite, so any other fragments can jam the face, and delay that by over 100 K. Each functional takes free Co(Me-amd)2 at its own lowest spin, with 1 unpaired electron in rev-vdW-DF2, but 3 in r²SCAN+rVV10. On the face they all began from rev-vdW-DF2's spin, so one that favours another may bind it too weakly, by up to several tenths of an eV."}, {"member": "Co(acac)2", "note": "None up to 923 K in rev-vdW-DF2, r²SCAN+rVV10, optB88-vdW and RPBE. The cycles already deposit from 898 K in optB88-vdW (solid C), and only the favouring of that solid keeps this from counting. How much of it would form wasn't calculated. The precursor's carbon has no sink in the model's main runs, so any that stays shuts the face, and limits the growth by assumption. A lack of deposition by the precursor alone, or a window's upper end, is therefore no sign that it's stable. In the other limit, if its carbon can also become graphite with no barrier, which may be too easy, the precursor alone still stops up to 650 °C in rev-vdW-DF2. Other residues, or fragments that don't reach bare C, can still shut the face, so that is no sign of stability either. Each functional takes free Co(acac)2 at its own lowest spin, with 1 unpaired electron in rev-vdW-DF2, but 3 in r²SCAN+rVV10. On the face they all began from rev-vdW-DF2's spin, so one that favours another may bind it too weakly, by up to several tenths of an eV."}, {"member": "Co(acac)3", "note": "None up to 923 K in rev-vdW-DF2, r²SCAN+rVV10, optB88-vdW and RPBE. The precursor's carbon has no sink in the model's main runs, so any that stays shuts the face, and limits the growth by assumption. A lack of deposition by the precursor alone, or a window's upper end, is therefore no sign that it's stable. In the other limit, if its carbon can also become graphite with no barrier, which may be too easy, the precursor alone still stops up to 650 °C in rev-vdW-DF2. Other residues, or fragments that don't reach bare C, can still shut the face, so that is no sign of stability either."}, {"member": "Co(iPr-amd)2", "note": "None up to 923 K in rev-vdW-DF2, r²SCAN+rVV10, optB88-vdW and RPBE. As the precursor lands, a ligand already lets go of much of its hold on the metal, so its binding includes that, and its first barriers aren't those of the whole molecule. Whether a search finds such a form is partly chance, and can make similar precursors' binding differ by over 2 eV. The precursor's carbon has no sink in the model's main runs, so any that stays shuts the face, and limits the growth by assumption. A lack of deposition by the precursor alone, or a window's upper end, is therefore no sign that it's stable. In the other limit, if its carbon can also become graphite with no barrier, which may be too easy, the precursor alone first goes on depositing at 375 °C in rev-vdW-DF2. Only bare C atoms and chains become graphite, so any other fragments can jam the face, and delay that by over 100 K. Each functional takes free Co(iPr-amd)2 at its own lowest spin, with 1 unpaired electron in rev-vdW-DF2, but 3 in r²SCAN+rVV10 and 3 in RPBE. On the face they all began from rev-vdW-DF2's spin, so one that favours another may bind it too weakly, by up to several tenths of an eV."}, {"member": "Co(iPr-dad)2", "note": "None up to 923 K in rev-vdW-DF2, r²SCAN+rVV10, optB88-vdW and RPBE. The precursor's carbon has no sink in the model's main runs, so any that stays shuts the face, and limits the growth by assumption. A lack of deposition by the precursor alone, or a window's upper end, is therefore no sign that it's stable. In the other limit, if its carbon can also become graphite with no barrier, which may be too easy, the precursor alone first goes on depositing at 500 °C in rev-vdW-DF2. Only bare C atoms and chains become graphite, so any other fragments can jam the face, and delay that by over 100 K."}, {"member": "Co(tmeda)Cl2", "note": "None up to 923 K in r²SCAN+rVV10 and RPBE. How much of it would form wasn't calculated. Any metal from the precursor by itself grows at this compound face's rates, though it would soon cover the face, so such growth may be false. The precursor's carbon has no sink in the model's main runs, so any that stays shuts the face, and limits the growth by assumption. A lack of deposition by the precursor alone, or a window's upper end, is therefore no sign that it's stable. In the other limit, if its carbon can also become graphite with no barrier, which may be too easy, the precursor alone first goes on depositing at 400 °C in rev-vdW-DF2. Only bare C atoms and chains become graphite, so any other fragments can jam the face, and delay that by over 100 K. In rev-vdW-DF2 at 225 to 400 °C a dose converts or removes nearly all of the main solid in the one layer within reach, so with a deeper reach it might go on. Near or below the simulated amounts of SiCl*, DFT's layers rebuild the face or react, so their saturation is unsure, and a real face may go on reacting."}, {"member": "Co2(CO)8", "note": "None up to 923 K in rev-vdW-DF2, r²SCAN+rVV10 and optB88-vdW. How much of it would form wasn't calculated. Any metal from the precursor by itself grows at this compound face's rates, though it would soon cover the face, so such growth may be false. The precursor's carbon has no sink in the model's main runs, so any that stays shuts the face, and limits the growth by assumption. A lack of deposition by the precursor alone, or a window's upper end, is therefore no sign that it's stable. In the other limit, if its carbon can also become graphite with no barrier, which may be too easy, the precursor alone first goes on depositing at 225 °C in rev-vdW-DF2. Only bare C atoms and chains become graphite, so any other fragments can jam the face, and delay that by over 100 K. In rev-vdW-DF2 at 100 to 400 °C a dose converts or removes nearly all of the main solid in the one layer within reach, so with a deeper reach it might go on."}, {"member": "CoCl2", "note": "Perhaps lower in rev-vdW-DF2, r²SCAN+rVV10, optB88-vdW and RPBE. With shared crowding, none. At 125 °C rev-vdW-DF2 favours solid CoCl2 after CoCl2, by 0.15 eV an atom. The model keeps such atoms on top, for another dose to remove, so a real film may be less pure, or that solid. For this halide the functionals may err downhill. rev-vdW-DF2's enthalpy of 1/2 [CoCl2]2(g) → Co(s) + Cl2(g) at 25 °C is 0.99 eV, 40% under ωB97M-V's 1.66 (which uses the metal's measured sublimation), and optB88-vdW's is near it. So their growth, above all by the precursor alone, may be false or begin too cold. Any metal from the precursor by itself grows at this compound face's rates, though it would soon cover the face, so such growth may be false. In rev-vdW-DF2 CoCl2's dose is over 10,000 times its vapour pressure at 50 to 225 °C, so it would probably just condense there. The model doesn't let it, so any growth there may be false. In rev-vdW-DF2 at 50 to 400 °C a dose converts or removes nearly all of the main solid in the one layer within reach, so with a deeper reach it might go on."}, {"member": "CoCp(CO)2", "note": "None up to 923 K in rev-vdW-DF2, r²SCAN+rVV10, optB88-vdW and RPBE. As the precursor lands, a ligand already lets go of much of its hold on the metal, so its binding includes that, and its first barriers aren't those of the whole molecule. Whether a search finds such a form is partly chance, and can make similar precursors' binding differ by over 2 eV. The precursor's carbon has no sink in the model's main runs, so any that stays shuts the face, and limits the growth by assumption. A lack of deposition by the precursor alone, or a window's upper end, is therefore no sign that it's stable. In the other limit, if its carbon can also become graphite with no barrier, which may be too easy, the precursor alone first goes on depositing at 450 °C in rev-vdW-DF2. Only bare C atoms and chains become graphite, so any other fragments can jam the face, and delay that by over 100 K."}, {"member": "CoH(PF3)4", "note": "None up to 923 K in rev-vdW-DF2, r²SCAN+rVV10 and RPBE. Any metal from the precursor by itself grows at this compound face's rates, though it would soon cover the face, so such growth may be false. ", "optB88-vdW": 823.0}]}, {"quantity": "the lowest temperature at which the precursor by itself goes on depositing its metal, or a carbide, nitride, oxide or phosphide of it, in K", "methods_and_checks": ["Our own mean-field simulations of thermal ALD on one face of the film, every 25 °C from 50 to 650 °C, with rate constants from plane-wave DFT: rev-vdW-DF2's structures and vibrations, and each functional's single points. Doses are 10 Pa of the precursor for 2 s and 100 Pa of each co-reactant for 10 s. optB88-vdW is close kin to rev-vdW-DF2, and RPBE has no dispersion, which can give a molecule a false barrier to landing. The model has only the film's own surface and buries free carbon only where a quantity says so, so it can miss the decomposition that ends a real window. It assumes that by-products never return, so that an uphill cycle can run, that a dose of Si or B limits itself, and that just one layer of a compound film can react in a cycle, and mixes freely. It also assumes that H and a co-reactant's own species don't crowd the precursor's, though in DFT's layers they do. Many windows rest on that, so a note gives rev-vdW-DF2's value with shared crowding where it differs. Each cycle has its own list of steps, whose choice can change a carbon-bearing precursor's growth hundreds of times, and decide whether there is any. A full layer can jam, since a step's products need their whole size in it, which can give a false lack of growth. Growth can be very sensitive to those sizes: making one residue 7% smaller cut one cycle's a hundredfold, and giving fragments that differ only in H their own sizes, in place of one, moved some onsets by over 200 K, in several functionals alike. Growth counts as the film's where it's near its composition, the precursor doesn't go on depositing with its residues, and no one foreign solid stays favoured, with over one atom a nm² of its foreign elements on the face, through all the doses (in unlimited growth, the precursor's) of the last cycle, or of most of the last ones where they swing. One usually is after some dose, so a real film may be impure. Growth doesn't count as self-limited where a longer dose of the precursor, or of a co-reactant with Al or Zn, was found to raise the deposit steeply, to several layers. All four functionals put every checked deposition from a halide, a carbonyl or RuO4 too far uphill, by about half of its enthalpy's mean size, so a lack of growth, or etching, may be false even where they agree. This model missed our pass mark against published processes (70% of each outcome right, and temperatures within 50 K, better than guessing their median and 75% in order). So did an earlier version, whose cases guided its changes. It ran at its own doses, on flat faces, and is fitted to no case, but wasn't built blind to any. Growth counted, self-limited or not, at any temperature that the paper tried, unless one foreign solid stayed favoured. The figures are rev-vdW-DF2's. Its new cases are too few for a pass. Of 6 processes that grew the metal, it grew it in 3, but all of those are just old cases with one more dose. In 6 that grew an oxide or a nitride, it grew no metal, but nothing else either. For 7 precursors, its temperatures of decomposition were a mean 219 K from the published ones (42% of the absolute temperature; +162 K with its sign), or 120 K (23%; +40 K) if their carbon can become graphite, against 85 K for guessing their median. Many of the published ones are only upper bounds, and one is disputed. On the old cases, which are no test of the changes, it grew the metal in 19 of the 24 that did (RPBE in 4, and rev-vdW-DF2 in 2 if every adsorbate crowds every other), and wrongly in 3 of the 11 that didn't. It was off by 78 K (16%; +58 K) in 18 lowest reported temperatures of growth, against 47 K for guessing, and by 267 K (50%; +255 K) in 8 of decomposition, or 126 K (24%; +37 K) with graphite, against 86 K. Temperatures outside 50 to 650 °C count as those ends, and without graphite 9 of the 15 precursors didn't decompose below 650 °C. Most of the processes that grew the metal burn the ligands of Ru, Rh or Ir, and none confirms the model's growth from a chloride, or of a silicide or an aluminide. The model also missed our pass mark on published processes for Co, Cu, Ni, Pt, W and four nitrides, with no silicide or aluminide among them. They were listed beforehand, but the model was then changed after runs on closely related cycles, and a few weren't calculated. In rev-vdW-DF2 it grew the metal in 13 of 15 that did (7 if every adsorbate crowds every other, and 4 in RPBE), though two of those were only a Cu precursor's own decomposition. The count stayed at 13 until more of nitrogen's steps were added, which made it 14, but that came after these results had been seen, so the gain is no test. It grew the metal in just 2 of 12 more that had been set aside as poorer tests. It grew a conducting nitride in 2 of 10 that did, and only from 450 °C. Of 28 that gave an oxide, another nitride or nothing, it wrongly grew the conductor in 11 (4 with that crowding), and nothing in 14. With O₂ or O₃ as the only co-reactant, all 12 processes of Co, Cu, Ni and W really gave oxides, but it gave the metal in 7. It was off by a mean 122 K (23% of the absolute temperature; +89 K with its sign) in 11 lowest reported temperatures of growth, most of all on the nitrides, against 79 K for guessing their median. In 11 temperatures of decomposition, many only bounds and none on Cu or Ni, it was off by 264 K (51%; +264 K), or 135 K (26%; +84 K) with graphite, against 66 K. Those figures count as 650 °C the 2 that didn't grow below that, and the 7 that didn't decompose (1 with graphite)."], "members": [{"member": "Co(CH2CHCH2)(CO)3", "note": "No temperature can be given in rev-vdW-DF2, r²SCAN+rVV10, optB88-vdW and RPBE. With shared crowding, 773 K. The precursor's carbon has no sink in the model's main runs, so any that stays shuts the face, and limits the growth by assumption. A lack of deposition by the precursor alone, or a window's upper end, is therefore no sign that it's stable. In the other limit, if its carbon can also become graphite with no barrier, which may be too easy, the precursor alone first goes on depositing at 475 °C in rev-vdW-DF2. Only bare C atoms and chains become graphite, so any other fragments can jam the face, and delay that by over 100 K."}, {"member": "Co(CO)3(NO)", "note": "No temperature can be given in rev-vdW-DF2, r²SCAN+rVV10, optB88-vdW and RPBE. The precursor's carbon has no sink in the model's main runs, so any that stays shuts the face, and limits the growth by assumption. A lack of deposition by the precursor alone, or a window's upper end, is therefore no sign that it's stable. In the other limit, if its carbon can also become graphite with no barrier, which may be too easy, the precursor alone still stops up to 650 °C in rev-vdW-DF2. Other residues, or fragments that don't reach bare C, can still shut the face, so that is no sign of stability either. Near or below the simulated amounts of N* and O*, DFT's layers rebuild the face or react, so their saturation is unsure, and a real face may go on reacting."}, {"member": "Co(EtCp)2", "note": "No temperature can be given in rev-vdW-DF2, r²SCAN+rVV10 and RPBE. Any metal from the precursor by itself grows at this compound face's rates, though it would soon cover the face, so such growth may be false. The precursor's carbon has no sink in the model's main runs, so any that stays shuts the face, and limits the growth by assumption. A lack of deposition by the precursor alone, or a window's upper end, is therefore no sign that it's stable. In the other limit, if its carbon can also become graphite with no barrier, which may be too easy, the precursor alone first goes on depositing at 400 °C in rev-vdW-DF2. Only bare C atoms and chains become graphite, so any other fragments can jam the face, and delay that by over 100 K."}, {"member": "Co(Me-amd)2", "note": "No temperature can be given in rev-vdW-DF2, r²SCAN+rVV10, optB88-vdW and RPBE. The precursor's carbon has no sink in the model's main runs, so any that stays shuts the face, and limits the growth by assumption. A lack of deposition by the precursor alone, or a window's upper end, is therefore no sign that it's stable. In the other limit, if its carbon can also become graphite with no barrier, which may be too easy, the precursor alone first goes on depositing at 350 °C in rev-vdW-DF2. Only bare C atoms and chains become graphite, so any other fragments can jam the face, and delay that by over 100 K. Each functional takes free Co(Me-amd)2 at its own lowest spin, with 1 unpaired electron in rev-vdW-DF2, but 3 in r²SCAN+rVV10. On the face they all began from rev-vdW-DF2's spin, so one that favours another may bind it too weakly, by up to several tenths of an eV."}, {"member": "Co(acac)2", "note": "No temperature can be given in rev-vdW-DF2, r²SCAN+rVV10, optB88-vdW and RPBE. The precursor's carbon has no sink in the model's main runs, so any that stays shuts the face, and limits the growth by assumption. A lack of deposition by the precursor alone, or a window's upper end, is therefore no sign that it's stable. In the other limit, if its carbon can also become graphite with no barrier, which may be too easy, the precursor alone still stops up to 650 °C in rev-vdW-DF2. Other residues, or fragments that don't reach bare C, can still shut the face, so that is no sign of stability either. Each functional takes free Co(acac)2 at its own lowest spin, with 1 unpaired electron in rev-vdW-DF2, but 3 in r²SCAN+rVV10. On the face they all began from rev-vdW-DF2's spin, so one that favours another may bind it too weakly, by up to several tenths of an eV."}, {"member": "Co(acac)3", "note": "No temperature can be given in rev-vdW-DF2, r²SCAN+rVV10, optB88-vdW and RPBE. The precursor's carbon has no sink in the model's main runs, so any that stays shuts the face, and limits the growth by assumption. A lack of deposition by the precursor alone, or a window's upper end, is therefore no sign that it's stable. In the other limit, if its carbon can also become graphite with no barrier, which may be too easy, the precursor alone still stops up to 650 °C in rev-vdW-DF2. Other residues, or fragments that don't reach bare C, can still shut the face, so that is no sign of stability either."}, {"member": "Co(iPr-amd)2", "note": "No temperature can be given in rev-vdW-DF2, r²SCAN+rVV10, optB88-vdW and RPBE. As the precursor lands, a ligand already lets go of much of its hold on the metal, so its binding includes that, and its first barriers aren't those of the whole molecule. Whether a search finds such a form is partly chance, and can make similar precursors' binding differ by over 2 eV. The precursor's carbon has no sink in the model's main runs, so any that stays shuts the face, and limits the growth by assumption. A lack of deposition by the precursor alone, or a window's upper end, is therefore no sign that it's stable. In the other limit, if its carbon can also become graphite with no barrier, which may be too easy, the precursor alone first goes on depositing at 375 °C in rev-vdW-DF2. Only bare C atoms and chains become graphite, so any other fragments can jam the face, and delay that by over 100 K. Each functional takes free Co(iPr-amd)2 at its own lowest spin, with 1 unpaired electron in rev-vdW-DF2, but 3 in r²SCAN+rVV10 and 3 in RPBE. On the face they all began from rev-vdW-DF2's spin, so one that favours another may bind it too weakly, by up to several tenths of an eV."}, {"member": "Co(iPr-dad)2", "note": "No temperature can be given in rev-vdW-DF2, r²SCAN+rVV10, optB88-vdW and RPBE. The precursor's carbon has no sink in the model's main runs, so any that stays shuts the face, and limits the growth by assumption. A lack of deposition by the precursor alone, or a window's upper end, is therefore no sign that it's stable. In the other limit, if its carbon can also become graphite with no barrier, which may be too easy, the precursor alone first goes on depositing at 500 °C in rev-vdW-DF2. Only bare C atoms and chains become graphite, so any other fragments can jam the face, and delay that by over 100 K."}, {"member": "Co(tmeda)Cl2", "note": "No temperature can be given in r²SCAN+rVV10 and RPBE. Any metal from the precursor by itself grows at this compound face's rates, though it would soon cover the face, so such growth may be false. The precursor's carbon has no sink in the model's main runs, so any that stays shuts the face, and limits the growth by assumption. A lack of deposition by the precursor alone, or a window's upper end, is therefore no sign that it's stable. In the other limit, if its carbon can also become graphite with no barrier, which may be too easy, the precursor alone first goes on depositing at 400 °C in rev-vdW-DF2. Only bare C atoms and chains become graphite, so any other fragments can jam the face, and delay that by over 100 K.", "rev-vdW-DF2": 673.0}, {"member": "Co2(CO)8", "note": "With shared crowding, 473 K. Any metal from the precursor by itself grows at this compound face's rates, though it would soon cover the face, so such growth may be false. The precursor's carbon has no sink in the model's main runs, so any that stays shuts the face, and limits the growth by assumption. A lack of deposition by the precursor alone, or a window's upper end, is therefore no sign that it's stable. In the other limit, if its carbon can also become graphite with no barrier, which may be too easy, the precursor alone first goes on depositing at 225 °C in rev-vdW-DF2. Only bare C atoms and chains become graphite, so any other fragments can jam the face, and delay that by over 100 K.", "rev-vdW-DF2": 498.0, "r²SCAN+rVV10": 448.0, "optB88-vdW": 448.0}, {"member": "CoCl2", "note": "None up to 923 K in r²SCAN+rVV10 and RPBE. For this halide the functionals may err downhill. rev-vdW-DF2's enthalpy of 1/2 [CoCl2]2(g) → Co(s) + Cl2(g) at 25 °C is 0.99 eV, 40% under ωB97M-V's 1.66 (which uses the metal's measured sublimation), and optB88-vdW's is near it. So their growth, above all by the precursor alone, may be false or begin too cold. Any metal from the precursor by itself grows at this compound face's rates, though it would soon cover the face, so such growth may be false. In rev-vdW-DF2 CoCl2's dose is over 10,000 times its vapour pressure at 50 to 225 °C, so it would probably just condense there. The model doesn't let it, so any growth there may be false."}, {"member": "CoCp(CO)2", "note": "No temperature can be given in rev-vdW-DF2, r²SCAN+rVV10, optB88-vdW and RPBE. As the precursor lands, a ligand already lets go of much of its hold on the metal, so its binding includes that, and its first barriers aren't those of the whole molecule. Whether a search finds such a form is partly chance, and can make similar precursors' binding differ by over 2 eV. The precursor's carbon has no sink in the model's main runs, so any that stays shuts the face, and limits the growth by assumption. A lack of deposition by the precursor alone, or a window's upper end, is therefore no sign that it's stable. In the other limit, if its carbon can also become graphite with no barrier, which may be too easy, the precursor alone first goes on depositing at 450 °C in rev-vdW-DF2. Only bare C atoms and chains become graphite, so any other fragments can jam the face, and delay that by over 100 K."}, {"member": "CoH(PF3)4", "note": "None up to 923 K in rev-vdW-DF2, r²SCAN+rVV10 and RPBE. Any metal from the precursor by itself grows at this compound face's rates, though it would soon cover the face, so such growth may be false. ", "optB88-vdW": 923.0}]}, {"quantity": "the lowest temperature at which one dose of the precursor by itself leaves a C atom a nm² in broken ligands, in K", "methods_and_checks": ["Our own mean-field simulations of thermal ALD on one face of the film, every 25 °C from 50 to 650 °C, with rate constants from plane-wave DFT: rev-vdW-DF2's structures and vibrations, and each functional's single points. Doses are 10 Pa of the precursor for 2 s and 100 Pa of each co-reactant for 10 s. optB88-vdW is close kin to rev-vdW-DF2, and RPBE has no dispersion, which can give a molecule a false barrier to landing. The model has only the film's own surface and buries free carbon only where a quantity says so, so it can miss the decomposition that ends a real window. It assumes that by-products never return, so that an uphill cycle can run, that a dose of Si or B limits itself, and that just one layer of a compound film can react in a cycle, and mixes freely. It also assumes that H and a co-reactant's own species don't crowd the precursor's, though in DFT's layers they do. Many windows rest on that, so a note gives rev-vdW-DF2's value with shared crowding where it differs. Each cycle has its own list of steps, whose choice can change a carbon-bearing precursor's growth hundreds of times, and decide whether there is any. A full layer can jam, since a step's products need their whole size in it, which can give a false lack of growth. Growth can be very sensitive to those sizes: making one residue 7% smaller cut one cycle's a hundredfold, and giving fragments that differ only in H their own sizes, in place of one, moved some onsets by over 200 K, in several functionals alike. Growth counts as the film's where it's near its composition, the precursor doesn't go on depositing with its residues, and no one foreign solid stays favoured, with over one atom a nm² of its foreign elements on the face, through all the doses (in unlimited growth, the precursor's) of the last cycle, or of most of the last ones where they swing. One usually is after some dose, so a real film may be impure. Growth doesn't count as self-limited where a longer dose of the precursor, or of a co-reactant with Al or Zn, was found to raise the deposit steeply, to several layers. All four functionals put every checked deposition from a halide, a carbonyl or RuO4 too far uphill, by about half of its enthalpy's mean size, so a lack of growth, or etching, may be false even where they agree. This model missed our pass mark against published processes (70% of each outcome right, and temperatures within 50 K, better than guessing their median and 75% in order). So did an earlier version, whose cases guided its changes. It ran at its own doses, on flat faces, and is fitted to no case, but wasn't built blind to any. Growth counted, self-limited or not, at any temperature that the paper tried, unless one foreign solid stayed favoured. The figures are rev-vdW-DF2's. Its new cases are too few for a pass. Of 6 processes that grew the metal, it grew it in 3, but all of those are just old cases with one more dose. In 6 that grew an oxide or a nitride, it grew no metal, but nothing else either. For 7 precursors, its temperatures of decomposition were a mean 219 K from the published ones (42% of the absolute temperature; +162 K with its sign), or 120 K (23%; +40 K) if their carbon can become graphite, against 85 K for guessing their median. Many of the published ones are only upper bounds, and one is disputed. On the old cases, which are no test of the changes, it grew the metal in 19 of the 24 that did (RPBE in 4, and rev-vdW-DF2 in 2 if every adsorbate crowds every other), and wrongly in 3 of the 11 that didn't. It was off by 78 K (16%; +58 K) in 18 lowest reported temperatures of growth, against 47 K for guessing, and by 267 K (50%; +255 K) in 8 of decomposition, or 126 K (24%; +37 K) with graphite, against 86 K. Temperatures outside 50 to 650 °C count as those ends, and without graphite 9 of the 15 precursors didn't decompose below 650 °C. Most of the processes that grew the metal burn the ligands of Ru, Rh or Ir, and none confirms the model's growth from a chloride, or of a silicide or an aluminide. The model also missed our pass mark on published processes for Co, Cu, Ni, Pt, W and four nitrides, with no silicide or aluminide among them. They were listed beforehand, but the model was then changed after runs on closely related cycles, and a few weren't calculated. In rev-vdW-DF2 it grew the metal in 13 of 15 that did (7 if every adsorbate crowds every other, and 4 in RPBE), though two of those were only a Cu precursor's own decomposition. The count stayed at 13 until more of nitrogen's steps were added, which made it 14, but that came after these results had been seen, so the gain is no test. It grew the metal in just 2 of 12 more that had been set aside as poorer tests. It grew a conducting nitride in 2 of 10 that did, and only from 450 °C. Of 28 that gave an oxide, another nitride or nothing, it wrongly grew the conductor in 11 (4 with that crowding), and nothing in 14. With O₂ or O₃ as the only co-reactant, all 12 processes of Co, Cu, Ni and W really gave oxides, but it gave the metal in 7. It was off by a mean 122 K (23% of the absolute temperature; +89 K with its sign) in 11 lowest reported temperatures of growth, most of all on the nitrides, against 79 K for guessing their median. In 11 temperatures of decomposition, many only bounds and none on Cu or Ni, it was off by 264 K (51%; +264 K), or 135 K (26%; +84 K) with graphite, against 66 K. Those figures count as 650 °C the 2 that didn't grow below that, and the 7 that didn't decompose (1 with graphite)."], "members": [{"member": "Co(CH2CHCH2)(CO)3", "note": "None up to 923 K in RPBE. Perhaps lower in rev-vdW-DF2, r²SCAN+rVV10 and optB88-vdW. The precursor's carbon has no sink in the model's main runs, so any that stays shuts the face, and limits the growth by assumption. A lack of deposition by the precursor alone, or a window's upper end, is therefore no sign that it's stable. In the other limit, if its carbon can also become graphite with no barrier, which may be too easy, the precursor alone first goes on depositing at 475 °C in rev-vdW-DF2. Only bare C atoms and chains become graphite, so any other fragments can jam the face, and delay that by over 100 K."}, {"member": "Co(CO)3(NO)", "note": "None up to 923 K in rev-vdW-DF2, r²SCAN+rVV10, optB88-vdW and RPBE. The precursor's carbon has no sink in the model's main runs, so any that stays shuts the face, and limits the growth by assumption. A lack of deposition by the precursor alone, or a window's upper end, is therefore no sign that it's stable. In the other limit, if its carbon can also become graphite with no barrier, which may be too easy, the precursor alone still stops up to 650 °C in rev-vdW-DF2. Other residues, or fragments that don't reach bare C, can still shut the face, so that is no sign of stability either. Near or below the simulated amounts of N* and O*, DFT's layers rebuild the face or react, so their saturation is unsure, and a real face may go on reacting."}, {"member": "Co(EtCp)2", "note": "None up to 923 K in RPBE. Perhaps lower in rev-vdW-DF2, r²SCAN+rVV10 and optB88-vdW. Any metal from the precursor by itself grows at this compound face's rates, though it would soon cover the face, so such growth may be false. The precursor's carbon has no sink in the model's main runs, so any that stays shuts the face, and limits the growth by assumption. A lack of deposition by the precursor alone, or a window's upper end, is therefore no sign that it's stable. In the other limit, if its carbon can also become graphite with no barrier, which may be too easy, the precursor alone first goes on depositing at 400 °C in rev-vdW-DF2. Only bare C atoms and chains become graphite, so any other fragments can jam the face, and delay that by over 100 K."}, {"member": "Co(Me-amd)2", "note": "None up to 923 K in RPBE. Perhaps lower in rev-vdW-DF2, r²SCAN+rVV10 and optB88-vdW. The precursor's carbon has no sink in the model's main runs, so any that stays shuts the face, and limits the growth by assumption. A lack of deposition by the precursor alone, or a window's upper end, is therefore no sign that it's stable. In the other limit, if its carbon can also become graphite with no barrier, which may be too easy, the precursor alone first goes on depositing at 350 °C in rev-vdW-DF2. Only bare C atoms and chains become graphite, so any other fragments can jam the face, and delay that by over 100 K. Each functional takes free Co(Me-amd)2 at its own lowest spin, with 1 unpaired electron in rev-vdW-DF2, but 3 in r²SCAN+rVV10. On the face they all began from rev-vdW-DF2's spin, so one that favours another may bind it too weakly, by up to several tenths of an eV."}, {"member": "Co(acac)2", "note": "None up to 923 K in RPBE. Perhaps lower in rev-vdW-DF2, r²SCAN+rVV10 and optB88-vdW. The precursor's carbon has no sink in the model's main runs, so any that stays shuts the face, and limits the growth by assumption. A lack of deposition by the precursor alone, or a window's upper end, is therefore no sign that it's stable. In the other limit, if its carbon can also become graphite with no barrier, which may be too easy, the precursor alone still stops up to 650 °C in rev-vdW-DF2. Other residues, or fragments that don't reach bare C, can still shut the face, so that is no sign of stability either. Each functional takes free Co(acac)2 at its own lowest spin, with 1 unpaired electron in rev-vdW-DF2, but 3 in r²SCAN+rVV10. On the face they all began from rev-vdW-DF2's spin, so one that favours another may bind it too weakly, by up to several tenths of an eV."}, {"member": "Co(acac)3", "note": "None up to 923 K in RPBE. Perhaps lower in rev-vdW-DF2, r²SCAN+rVV10 and optB88-vdW. The precursor's carbon has no sink in the model's main runs, so any that stays shuts the face, and limits the growth by assumption. A lack of deposition by the precursor alone, or a window's upper end, is therefore no sign that it's stable. In the other limit, if its carbon can also become graphite with no barrier, which may be too easy, the precursor alone still stops up to 650 °C in rev-vdW-DF2. Other residues, or fragments that don't reach bare C, can still shut the face, so that is no sign of stability either."}, {"member": "Co(iPr-amd)2", "note": "None up to 923 K in RPBE. Perhaps lower in rev-vdW-DF2, r²SCAN+rVV10 and optB88-vdW. As the precursor lands, a ligand already lets go of much of its hold on the metal, so its binding includes that, and its first barriers aren't those of the whole molecule. Whether a search finds such a form is partly chance, and can make similar precursors' binding differ by over 2 eV. The precursor's carbon has no sink in the model's main runs, so any that stays shuts the face, and limits the growth by assumption. A lack of deposition by the precursor alone, or a window's upper end, is therefore no sign that it's stable. In the other limit, if its carbon can also become graphite with no barrier, which may be too easy, the precursor alone first goes on depositing at 375 °C in rev-vdW-DF2. Only bare C atoms and chains become graphite, so any other fragments can jam the face, and delay that by over 100 K. Each functional takes free Co(iPr-amd)2 at its own lowest spin, with 1 unpaired electron in rev-vdW-DF2, but 3 in r²SCAN+rVV10 and 3 in RPBE. On the face they all began from rev-vdW-DF2's spin, so one that favours another may bind it too weakly, by up to several tenths of an eV."}, {"member": "Co(iPr-dad)2", "note": "None up to 923 K in RPBE. Perhaps lower in rev-vdW-DF2, r²SCAN+rVV10 and optB88-vdW. The precursor's carbon has no sink in the model's main runs, so any that stays shuts the face, and limits the growth by assumption. A lack of deposition by the precursor alone, or a window's upper end, is therefore no sign that it's stable. In the other limit, if its carbon can also become graphite with no barrier, which may be too easy, the precursor alone first goes on depositing at 500 °C in rev-vdW-DF2. Only bare C atoms and chains become graphite, so any other fragments can jam the face, and delay that by over 100 K."}, {"member": "Co(tmeda)Cl2", "note": "None up to 923 K in RPBE. Perhaps lower in rev-vdW-DF2 and r²SCAN+rVV10. Any metal from the precursor by itself grows at this compound face's rates, though it would soon cover the face, so such growth may be false. The precursor's carbon has no sink in the model's main runs, so any that stays shuts the face, and limits the growth by assumption. A lack of deposition by the precursor alone, or a window's upper end, is therefore no sign that it's stable. In the other limit, if its carbon can also become graphite with no barrier, which may be too easy, the precursor alone first goes on depositing at 400 °C in rev-vdW-DF2. Only bare C atoms and chains become graphite, so any other fragments can jam the face, and delay that by over 100 K."}, {"member": "Co2(CO)8", "note": "None up to 923 K in rev-vdW-DF2, r²SCAN+rVV10, optB88-vdW and RPBE. Any metal from the precursor by itself grows at this compound face's rates, though it would soon cover the face, so such growth may be false. The precursor's carbon has no sink in the model's main runs, so any that stays shuts the face, and limits the growth by assumption. A lack of deposition by the precursor alone, or a window's upper end, is therefore no sign that it's stable. In the other limit, if its carbon can also become graphite with no barrier, which may be too easy, the precursor alone first goes on depositing at 225 °C in rev-vdW-DF2. Only bare C atoms and chains become graphite, so any other fragments can jam the face, and delay that by over 100 K."}, {"member": "CoCp(CO)2", "note": "Perhaps lower in rev-vdW-DF2, r²SCAN+rVV10, optB88-vdW and RPBE. As the precursor lands, a ligand already lets go of much of its hold on the metal, so its binding includes that, and its first barriers aren't those of the whole molecule. Whether a search finds such a form is partly chance, and can make similar precursors' binding differ by over 2 eV. The precursor's carbon has no sink in the model's main runs, so any that stays shuts the face, and limits the growth by assumption. A lack of deposition by the precursor alone, or a window's upper end, is therefore no sign that it's stable. In the other limit, if its carbon can also become graphite with no barrier, which may be too easy, the precursor alone first goes on depositing at 450 °C in rev-vdW-DF2. Only bare C atoms and chains become graphite, so any other fragments can jam the face, and delay that by over 100 K."}]}, {"quantity": "the lowest temperature at which the precursor by itself goes on depositing if its carbon can also become graphite with no barrier, in K", "methods_and_checks": ["Our own mean-field simulations of thermal ALD on one face of the film, every 25 °C from 50 to 650 °C, with rate constants from plane-wave DFT: rev-vdW-DF2's structures and vibrations, and each functional's single points. Doses are 10 Pa of the precursor for 2 s and 100 Pa of each co-reactant for 10 s. optB88-vdW is close kin to rev-vdW-DF2, and RPBE has no dispersion, which can give a molecule a false barrier to landing. The model has only the film's own surface and buries free carbon only where a quantity says so, so it can miss the decomposition that ends a real window. It assumes that by-products never return, so that an uphill cycle can run, that a dose of Si or B limits itself, and that just one layer of a compound film can react in a cycle, and mixes freely. It also assumes that H and a co-reactant's own species don't crowd the precursor's, though in DFT's layers they do. Many windows rest on that, so a note gives rev-vdW-DF2's value with shared crowding where it differs. Each cycle has its own list of steps, whose choice can change a carbon-bearing precursor's growth hundreds of times, and decide whether there is any. A full layer can jam, since a step's products need their whole size in it, which can give a false lack of growth. Growth can be very sensitive to those sizes: making one residue 7% smaller cut one cycle's a hundredfold, and giving fragments that differ only in H their own sizes, in place of one, moved some onsets by over 200 K, in several functionals alike. Growth counts as the film's where it's near its composition, the precursor doesn't go on depositing with its residues, and no one foreign solid stays favoured, with over one atom a nm² of its foreign elements on the face, through all the doses (in unlimited growth, the precursor's) of the last cycle, or of most of the last ones where they swing. One usually is after some dose, so a real film may be impure. Growth doesn't count as self-limited where a longer dose of the precursor, or of a co-reactant with Al or Zn, was found to raise the deposit steeply, to several layers. All four functionals put every checked deposition from a halide, a carbonyl or RuO4 too far uphill, by about half of its enthalpy's mean size, so a lack of growth, or etching, may be false even where they agree. This model missed our pass mark against published processes (70% of each outcome right, and temperatures within 50 K, better than guessing their median and 75% in order). So did an earlier version, whose cases guided its changes. It ran at its own doses, on flat faces, and is fitted to no case, but wasn't built blind to any. Growth counted, self-limited or not, at any temperature that the paper tried, unless one foreign solid stayed favoured. The figures are rev-vdW-DF2's. Its new cases are too few for a pass. Of 6 processes that grew the metal, it grew it in 3, but all of those are just old cases with one more dose. In 6 that grew an oxide or a nitride, it grew no metal, but nothing else either. For 7 precursors, its temperatures of decomposition were a mean 219 K from the published ones (42% of the absolute temperature; +162 K with its sign), or 120 K (23%; +40 K) if their carbon can become graphite, against 85 K for guessing their median. Many of the published ones are only upper bounds, and one is disputed. On the old cases, which are no test of the changes, it grew the metal in 19 of the 24 that did (RPBE in 4, and rev-vdW-DF2 in 2 if every adsorbate crowds every other), and wrongly in 3 of the 11 that didn't. It was off by 78 K (16%; +58 K) in 18 lowest reported temperatures of growth, against 47 K for guessing, and by 267 K (50%; +255 K) in 8 of decomposition, or 126 K (24%; +37 K) with graphite, against 86 K. Temperatures outside 50 to 650 °C count as those ends, and without graphite 9 of the 15 precursors didn't decompose below 650 °C. Most of the processes that grew the metal burn the ligands of Ru, Rh or Ir, and none confirms the model's growth from a chloride, or of a silicide or an aluminide. The model also missed our pass mark on published processes for Co, Cu, Ni, Pt, W and four nitrides, with no silicide or aluminide among them. They were listed beforehand, but the model was then changed after runs on closely related cycles, and a few weren't calculated. In rev-vdW-DF2 it grew the metal in 13 of 15 that did (7 if every adsorbate crowds every other, and 4 in RPBE), though two of those were only a Cu precursor's own decomposition. The count stayed at 13 until more of nitrogen's steps were added, which made it 14, but that came after these results had been seen, so the gain is no test. It grew the metal in just 2 of 12 more that had been set aside as poorer tests. It grew a conducting nitride in 2 of 10 that did, and only from 450 °C. Of 28 that gave an oxide, another nitride or nothing, it wrongly grew the conductor in 11 (4 with that crowding), and nothing in 14. With O₂ or O₃ as the only co-reactant, all 12 processes of Co, Cu, Ni and W really gave oxides, but it gave the metal in 7. It was off by a mean 122 K (23% of the absolute temperature; +89 K with its sign) in 11 lowest reported temperatures of growth, most of all on the nitrides, against 79 K for guessing their median. In 11 temperatures of decomposition, many only bounds and none on Cu or Ni, it was off by 264 K (51%; +264 K), or 135 K (26%; +84 K) with graphite, against 66 K. Those figures count as 650 °C the 2 that didn't grow below that, and the 7 that didn't decompose (1 with graphite)."], "members": [{"member": "Co(CH2CHCH2)(CO)3", "note": "No temperature can be given in RPBE. With shared crowding, none. The precursor's carbon has no sink in the model's main runs, so any that stays shuts the face, and limits the growth by assumption. A lack of deposition by the precursor alone, or a window's upper end, is therefore no sign that it's stable. In the other limit, if its carbon can also become graphite with no barrier, which may be too easy, the precursor alone first goes on depositing at 475 °C in rev-vdW-DF2. Only bare C atoms and chains become graphite, so any other fragments can jam the face, and delay that by over 100 K.", "rev-vdW-DF2": 748.0, "optB88-vdW": 723.0}, {"member": "Co(CO)3(NO)", "note": "No temperature can be given in rev-vdW-DF2, r²SCAN+rVV10, optB88-vdW and RPBE. The precursor's carbon has no sink in the model's main runs, so any that stays shuts the face, and limits the growth by assumption. A lack of deposition by the precursor alone, or a window's upper end, is therefore no sign that it's stable. In the other limit, if its carbon can also become graphite with no barrier, which may be too easy, the precursor alone still stops up to 650 °C in rev-vdW-DF2. Other residues, or fragments that don't reach bare C, can still shut the face, so that is no sign of stability either. Near or below the simulated amounts of N* and O*, DFT's layers rebuild the face or react, so their saturation is unsure, and a real face may go on reacting."}, {"member": "Co(EtCp)2", "note": "No temperature can be given in RPBE. With shared crowding, none. Any metal from the precursor by itself grows at this compound face's rates, though it would soon cover the face, so such growth may be false. The precursor's carbon has no sink in the model's main runs, so any that stays shuts the face, and limits the growth by assumption. A lack of deposition by the precursor alone, or a window's upper end, is therefore no sign that it's stable. In the other limit, if its carbon can also become graphite with no barrier, which may be too easy, the precursor alone first goes on depositing at 400 °C in rev-vdW-DF2. Only bare C atoms and chains become graphite, so any other fragments can jam the face, and delay that by over 100 K.", "rev-vdW-DF2": 673.0, "optB88-vdW": 698.0}, {"member": "Co(Me-amd)2", "note": "No temperature can be given in RPBE. With shared crowding, none. The precursor's carbon has no sink in the model's main runs, so any that stays shuts the face, and limits the growth by assumption. A lack of deposition by the precursor alone, or a window's upper end, is therefore no sign that it's stable. In the other limit, if its carbon can also become graphite with no barrier, which may be too easy, the precursor alone first goes on depositing at 350 °C in rev-vdW-DF2. Only bare C atoms and chains become graphite, so any other fragments can jam the face, and delay that by over 100 K. Each functional takes free Co(Me-amd)2 at its own lowest spin, with 1 unpaired electron in rev-vdW-DF2, but 3 in r²SCAN+rVV10. On the face they all began from rev-vdW-DF2's spin, so one that favours another may bind it too weakly, by up to several tenths of an eV.", "rev-vdW-DF2": 623.0, "r²SCAN+rVV10": 698.0}, {"member": "Co(acac)2", "note": "No temperature can be given in rev-vdW-DF2, r²SCAN+rVV10, optB88-vdW and RPBE. The precursor's carbon has no sink in the model's main runs, so any that stays shuts the face, and limits the growth by assumption. A lack of deposition by the precursor alone, or a window's upper end, is therefore no sign that it's stable. In the other limit, if its carbon can also become graphite with no barrier, which may be too easy, the precursor alone still stops up to 650 °C in rev-vdW-DF2. Other residues, or fragments that don't reach bare C, can still shut the face, so that is no sign of stability either. Each functional takes free Co(acac)2 at its own lowest spin, with 1 unpaired electron in rev-vdW-DF2, but 3 in r²SCAN+rVV10. On the face they all began from rev-vdW-DF2's spin, so one that favours another may bind it too weakly, by up to several tenths of an eV."}, {"member": "Co(acac)3", "note": "No temperature can be given in rev-vdW-DF2, r²SCAN+rVV10, optB88-vdW and RPBE. The precursor's carbon has no sink in the model's main runs, so any that stays shuts the face, and limits the growth by assumption. A lack of deposition by the precursor alone, or a window's upper end, is therefore no sign that it's stable. In the other limit, if its carbon can also become graphite with no barrier, which may be too easy, the precursor alone still stops up to 650 °C in rev-vdW-DF2. Other residues, or fragments that don't reach bare C, can still shut the face, so that is no sign of stability either."}, {"member": "Co(iPr-amd)2", "note": "No temperature can be given in RPBE. With shared crowding, none. As the precursor lands, a ligand already lets go of much of its hold on the metal, so its binding includes that, and its first barriers aren't those of the whole molecule. Whether a search finds such a form is partly chance, and can make similar precursors' binding differ by over 2 eV. The precursor's carbon has no sink in the model's main runs, so any that stays shuts the face, and limits the growth by assumption. A lack of deposition by the precursor alone, or a window's upper end, is therefore no sign that it's stable. In the other limit, if its carbon can also become graphite with no barrier, which may be too easy, the precursor alone first goes on depositing at 375 °C in rev-vdW-DF2. Only bare C atoms and chains become graphite, so any other fragments can jam the face, and delay that by over 100 K. Each functional takes free Co(iPr-amd)2 at its own lowest spin, with 1 unpaired electron in rev-vdW-DF2, but 3 in r²SCAN+rVV10 and 3 in RPBE. On the face they all began from rev-vdW-DF2's spin, so one that favours another may bind it too weakly, by up to several tenths of an eV.", "r²SCAN+rVV10": 698.0, "optB88-vdW": 623.0}, {"member": "Co(iPr-dad)2", "note": "No temperature can be given in RPBE. With shared crowding, none. The precursor's carbon has no sink in the model's main runs, so any that stays shuts the face, and limits the growth by assumption. A lack of deposition by the precursor alone, or a window's upper end, is therefore no sign that it's stable. In the other limit, if its carbon can also become graphite with no barrier, which may be too easy, the precursor alone first goes on depositing at 500 °C in rev-vdW-DF2. Only bare C atoms and chains become graphite, so any other fragments can jam the face, and delay that by over 100 K.", "rev-vdW-DF2": 773.0, "r²SCAN+rVV10": 848.0, "optB88-vdW": 773.0}, {"member": "Co(tmeda)Cl2", "note": "No temperature can be given in RPBE. With shared crowding, none. Any metal from the precursor by itself grows at this compound face's rates, though it would soon cover the face, so such growth may be false. The precursor's carbon has no sink in the model's main runs, so any that stays shuts the face, and limits the growth by assumption. A lack of deposition by the precursor alone, or a window's upper end, is therefore no sign that it's stable. In the other limit, if its carbon can also become graphite with no barrier, which may be too easy, the precursor alone first goes on depositing at 400 °C in rev-vdW-DF2. Only bare C atoms and chains become graphite, so any other fragments can jam the face, and delay that by over 100 K.", "rev-vdW-DF2": 673.0, "r²SCAN+rVV10": 773.0}, {"member": "Co2(CO)8", "note": "With shared crowding, 473 K. Any metal from the precursor by itself grows at this compound face's rates, though it would soon cover the face, so such growth may be false. The precursor's carbon has no sink in the model's main runs, so any that stays shuts the face, and limits the growth by assumption. A lack of deposition by the precursor alone, or a window's upper end, is therefore no sign that it's stable. In the other limit, if its carbon can also become graphite with no barrier, which may be too easy, the precursor alone first goes on depositing at 225 °C in rev-vdW-DF2. Only bare C atoms and chains become graphite, so any other fragments can jam the face, and delay that by over 100 K.", "rev-vdW-DF2": 498.0, "r²SCAN+rVV10": 448.0, "optB88-vdW": 448.0}, {"member": "CoCp(CO)2", "note": "With shared crowding, 748 K. As the precursor lands, a ligand already lets go of much of its hold on the metal, so its binding includes that, and its first barriers aren't those of the whole molecule. Whether a search finds such a form is partly chance, and can make similar precursors' binding differ by over 2 eV. The precursor's carbon has no sink in the model's main runs, so any that stays shuts the face, and limits the growth by assumption. A lack of deposition by the precursor alone, or a window's upper end, is therefore no sign that it's stable. In the other limit, if its carbon can also become graphite with no barrier, which may be too easy, the precursor alone first goes on depositing at 450 °C in rev-vdW-DF2. Only bare C atoms and chains become graphite, so any other fragments can jam the face, and delay that by over 100 K.", "rev-vdW-DF2": 723.0, "r²SCAN+rVV10": 748.0, "optB88-vdW": 748.0, "RPBE": 898.0}]}, {"quantity": "the width of the film's window of self-limited growth up to 400 °C, in K (25 for each temperature in it)", "methods_and_checks": ["Our own mean-field simulations of thermal ALD on one face of the film, every 25 °C from 50 to 650 °C, with rate constants from plane-wave DFT: rev-vdW-DF2's structures and vibrations, and each functional's single points. Doses are 10 Pa of the precursor for 2 s and 100 Pa of each co-reactant for 10 s. optB88-vdW is close kin to rev-vdW-DF2, and RPBE has no dispersion, which can give a molecule a false barrier to landing. The model has only the film's own surface and buries free carbon only where a quantity says so, so it can miss the decomposition that ends a real window. It assumes that by-products never return, so that an uphill cycle can run, that a dose of Si or B limits itself, and that just one layer of a compound film can react in a cycle, and mixes freely. It also assumes that H and a co-reactant's own species don't crowd the precursor's, though in DFT's layers they do. Many windows rest on that, so a note gives rev-vdW-DF2's value with shared crowding where it differs. Each cycle has its own list of steps, whose choice can change a carbon-bearing precursor's growth hundreds of times, and decide whether there is any. A full layer can jam, since a step's products need their whole size in it, which can give a false lack of growth. Growth can be very sensitive to those sizes: making one residue 7% smaller cut one cycle's a hundredfold, and giving fragments that differ only in H their own sizes, in place of one, moved some onsets by over 200 K, in several functionals alike. Growth counts as the film's where it's near its composition, the precursor doesn't go on depositing with its residues, and no one foreign solid stays favoured, with over one atom a nm² of its foreign elements on the face, through all the doses (in unlimited growth, the precursor's) of the last cycle, or of most of the last ones where they swing. One usually is after some dose, so a real film may be impure. Growth doesn't count as self-limited where a longer dose of the precursor, or of a co-reactant with Al or Zn, was found to raise the deposit steeply, to several layers. All four functionals put every checked deposition from a halide, a carbonyl or RuO4 too far uphill, by about half of its enthalpy's mean size, so a lack of growth, or etching, may be false even where they agree. This model missed our pass mark against published processes (70% of each outcome right, and temperatures within 50 K, better than guessing their median and 75% in order). So did an earlier version, whose cases guided its changes. It ran at its own doses, on flat faces, and is fitted to no case, but wasn't built blind to any. Growth counted, self-limited or not, at any temperature that the paper tried, unless one foreign solid stayed favoured. The figures are rev-vdW-DF2's. Its new cases are too few for a pass. Of 6 processes that grew the metal, it grew it in 3, but all of those are just old cases with one more dose. In 6 that grew an oxide or a nitride, it grew no metal, but nothing else either. For 7 precursors, its temperatures of decomposition were a mean 219 K from the published ones (42% of the absolute temperature; +162 K with its sign), or 120 K (23%; +40 K) if their carbon can become graphite, against 85 K for guessing their median. Many of the published ones are only upper bounds, and one is disputed. On the old cases, which are no test of the changes, it grew the metal in 19 of the 24 that did (RPBE in 4, and rev-vdW-DF2 in 2 if every adsorbate crowds every other), and wrongly in 3 of the 11 that didn't. It was off by 78 K (16%; +58 K) in 18 lowest reported temperatures of growth, against 47 K for guessing, and by 267 K (50%; +255 K) in 8 of decomposition, or 126 K (24%; +37 K) with graphite, against 86 K. Temperatures outside 50 to 650 °C count as those ends, and without graphite 9 of the 15 precursors didn't decompose below 650 °C. Most of the processes that grew the metal burn the ligands of Ru, Rh or Ir, and none confirms the model's growth from a chloride, or of a silicide or an aluminide. The model also missed our pass mark on published processes for Co, Cu, Ni, Pt, W and four nitrides, with no silicide or aluminide among them. They were listed beforehand, but the model was then changed after runs on closely related cycles, and a few weren't calculated. In rev-vdW-DF2 it grew the metal in 13 of 15 that did (7 if every adsorbate crowds every other, and 4 in RPBE), though two of those were only a Cu precursor's own decomposition. The count stayed at 13 until more of nitrogen's steps were added, which made it 14, but that came after these results had been seen, so the gain is no test. It grew the metal in just 2 of 12 more that had been set aside as poorer tests. It grew a conducting nitride in 2 of 10 that did, and only from 450 °C. Of 28 that gave an oxide, another nitride or nothing, it wrongly grew the conductor in 11 (4 with that crowding), and nothing in 14. With O₂ or O₃ as the only co-reactant, all 12 processes of Co, Cu, Ni and W really gave oxides, but it gave the metal in 7. It was off by a mean 122 K (23% of the absolute temperature; +89 K with its sign) in 11 lowest reported temperatures of growth, most of all on the nitrides, against 79 K for guessing their median. In 11 temperatures of decomposition, many only bounds and none on Cu or Ni, it was off by 264 K (51%; +264 K), or 135 K (26%; +84 K) with graphite, against 66 K. Those figures count as 650 °C the 2 that didn't grow below that, and the 7 that didn't decompose (1 with graphite)."], "members": [{"member": "Co(CH2CHCH2)(CO)3", "note": "The precursor's carbon has no sink in the model's main runs, so any that stays shuts the face, and limits the growth by assumption. A lack of deposition by the precursor alone, or a window's upper end, is therefore no sign that it's stable. In the other limit, if its carbon can also become graphite with no barrier, which may be too easy, the precursor alone first goes on depositing at 475 °C in rev-vdW-DF2. Only bare C atoms and chains become graphite, so any other fragments can jam the face, and delay that by over 100 K.", "rev-vdW-DF2": 0.0, "r²SCAN+rVV10": 0.0, "optB88-vdW": 0.0, "RPBE": 0.0}, {"member": "Co(CO)3(NO)", "note": "The precursor's carbon has no sink in the model's main runs, so any that stays shuts the face, and limits the growth by assumption. A lack of deposition by the precursor alone, or a window's upper end, is therefore no sign that it's stable. In the other limit, if its carbon can also become graphite with no barrier, which may be too easy, the precursor alone still stops up to 650 °C in rev-vdW-DF2. Other residues, or fragments that don't reach bare C, can still shut the face, so that is no sign of stability either. Near or below the simulated amounts of N* and O*, DFT's layers rebuild the face or react, so their saturation is unsure, and a real face may go on reacting.", "rev-vdW-DF2": 0.0, "r²SCAN+rVV10": 0.0, "optB88-vdW": 0.0, "RPBE": 0.0}, {"member": "Co(EtCp)2", "note": "Any metal from the precursor by itself grows at this compound face's rates, though it would soon cover the face, so such growth may be false. The precursor's carbon has no sink in the model's main runs, so any that stays shuts the face, and limits the growth by assumption. A lack of deposition by the precursor alone, or a window's upper end, is therefore no sign that it's stable. In the other limit, if its carbon can also become graphite with no barrier, which may be too easy, the precursor alone first goes on depositing at 400 °C in rev-vdW-DF2. Only bare C atoms and chains become graphite, so any other fragments can jam the face, and delay that by over 100 K.", "rev-vdW-DF2": 0.0, "r²SCAN+rVV10": 0.0, "optB88-vdW": 0.0, "RPBE": 0.0}, {"member": "Co(Me-amd)2", "note": "The precursor's carbon has no sink in the model's main runs, so any that stays shuts the face, and limits the growth by assumption. A lack of deposition by the precursor alone, or a window's upper end, is therefore no sign that it's stable. In the other limit, if its carbon can also become graphite with no barrier, which may be too easy, the precursor alone first goes on depositing at 350 °C in rev-vdW-DF2. Only bare C atoms and chains become graphite, so any other fragments can jam the face, and delay that by over 100 K. Each functional takes free Co(Me-amd)2 at its own lowest spin, with 1 unpaired electron in rev-vdW-DF2, but 3 in r²SCAN+rVV10. On the face they all began from rev-vdW-DF2's spin, so one that favours another may bind it too weakly, by up to several tenths of an eV.", "rev-vdW-DF2": 0.0, "r²SCAN+rVV10": 0.0, "optB88-vdW": 0.0, "RPBE": 0.0}, {"member": "Co(acac)2", "note": "The precursor's carbon has no sink in the model's main runs, so any that stays shuts the face, and limits the growth by assumption. A lack of deposition by the precursor alone, or a window's upper end, is therefore no sign that it's stable. In the other limit, if its carbon can also become graphite with no barrier, which may be too easy, the precursor alone still stops up to 650 °C in rev-vdW-DF2. Other residues, or fragments that don't reach bare C, can still shut the face, so that is no sign of stability either. Each functional takes free Co(acac)2 at its own lowest spin, with 1 unpaired electron in rev-vdW-DF2, but 3 in r²SCAN+rVV10. On the face they all began from rev-vdW-DF2's spin, so one that favours another may bind it too weakly, by up to several tenths of an eV.", "rev-vdW-DF2": 0.0, "r²SCAN+rVV10": 0.0, "optB88-vdW": 0.0, "RPBE": 0.0}, {"member": "Co(acac)3", "note": "The precursor's carbon has no sink in the model's main runs, so any that stays shuts the face, and limits the growth by assumption. A lack of deposition by the precursor alone, or a window's upper end, is therefore no sign that it's stable. In the other limit, if its carbon can also become graphite with no barrier, which may be too easy, the precursor alone still stops up to 650 °C in rev-vdW-DF2. Other residues, or fragments that don't reach bare C, can still shut the face, so that is no sign of stability either.", "rev-vdW-DF2": 0.0, "r²SCAN+rVV10": 0.0, "optB88-vdW": 0.0, "RPBE": 0.0}, {"member": "Co(iPr-amd)2", "note": "As the precursor lands, a ligand already lets go of much of its hold on the metal, so its binding includes that, and its first barriers aren't those of the whole molecule. Whether a search finds such a form is partly chance, and can make similar precursors' binding differ by over 2 eV. The precursor's carbon has no sink in the model's main runs, so any that stays shuts the face, and limits the growth by assumption. A lack of deposition by the precursor alone, or a window's upper end, is therefore no sign that it's stable. In the other limit, if its carbon can also become graphite with no barrier, which may be too easy, the precursor alone first goes on depositing at 375 °C in rev-vdW-DF2. Only bare C atoms and chains become graphite, so any other fragments can jam the face, and delay that by over 100 K. Each functional takes free Co(iPr-amd)2 at its own lowest spin, with 1 unpaired electron in rev-vdW-DF2, but 3 in r²SCAN+rVV10 and 3 in RPBE. On the face they all began from rev-vdW-DF2's spin, so one that favours another may bind it too weakly, by up to several tenths of an eV.", "rev-vdW-DF2": 0.0, "r²SCAN+rVV10": 0.0, "optB88-vdW": 0.0, "RPBE": 0.0}, {"member": "Co(iPr-dad)2", "note": "The precursor's carbon has no sink in the model's main runs, so any that stays shuts the face, and limits the growth by assumption. A lack of deposition by the precursor alone, or a window's upper end, is therefore no sign that it's stable. In the other limit, if its carbon can also become graphite with no barrier, which may be too easy, the precursor alone first goes on depositing at 500 °C in rev-vdW-DF2. Only bare C atoms and chains become graphite, so any other fragments can jam the face, and delay that by over 100 K.", "rev-vdW-DF2": 0.0, "r²SCAN+rVV10": 0.0, "optB88-vdW": 0.0, "RPBE": 0.0}, {"member": "Co(tmeda)Cl2", "note": "With shared crowding, 25 K. Any metal from the precursor by itself grows at this compound face's rates, though it would soon cover the face, so such growth may be false. The precursor's carbon has no sink in the model's main runs, so any that stays shuts the face, and limits the growth by assumption. A lack of deposition by the precursor alone, or a window's upper end, is therefore no sign that it's stable. In the other limit, if its carbon can also become graphite with no barrier, which may be too easy, the precursor alone first goes on depositing at 400 °C in rev-vdW-DF2. Only bare C atoms and chains become graphite, so any other fragments can jam the face, and delay that by over 100 K. In rev-vdW-DF2 at 225 to 400 °C a dose converts or removes nearly all of the main solid in the one layer within reach, so with a deeper reach it might go on. Near or below the simulated amounts of SiCl*, DFT's layers rebuild the face or react, so their saturation is unsure, and a real face may go on reacting.", "r²SCAN+rVV10": 0.0, "RPBE": 0.0}, {"member": "Co2(CO)8", "note": "With shared crowding, 225 K. Any metal from the precursor by itself grows at this compound face's rates, though it would soon cover the face, so such growth may be false. The precursor's carbon has no sink in the model's main runs, so any that stays shuts the face, and limits the growth by assumption. A lack of deposition by the precursor alone, or a window's upper end, is therefore no sign that it's stable. In the other limit, if its carbon can also become graphite with no barrier, which may be too easy, the precursor alone first goes on depositing at 225 °C in rev-vdW-DF2. Only bare C atoms and chains become graphite, so any other fragments can jam the face, and delay that by over 100 K. In rev-vdW-DF2 at 100 to 400 °C a dose converts or removes nearly all of the main solid in the one layer within reach, so with a deeper reach it might go on.", "rev-vdW-DF2": 0.0, "r²SCAN+rVV10": 0.0, "optB88-vdW": 0.0, "RPBE": 325.0}, {"member": "CoCl2", "note": "With shared crowding, 0 K. At 125 °C rev-vdW-DF2 favours solid CoCl2 after CoCl2, by 0.15 eV an atom. The model keeps such atoms on top, for another dose to remove, so a real film may be less pure, or that solid. For this halide the functionals may err downhill. rev-vdW-DF2's enthalpy of 1/2 [CoCl2]2(g) → Co(s) + Cl2(g) at 25 °C is 0.99 eV, 40% under ωB97M-V's 1.66 (which uses the metal's measured sublimation), and optB88-vdW's is near it. So their growth, above all by the precursor alone, may be false or begin too cold. Any metal from the precursor by itself grows at this compound face's rates, though it would soon cover the face, so such growth may be false. In rev-vdW-DF2 CoCl2's dose is over 10,000 times its vapour pressure at 50 to 225 °C, so it would probably just condense there. The model doesn't let it, so any growth there may be false. In rev-vdW-DF2 at 50 to 400 °C a dose converts or removes nearly all of the main solid in the one layer within reach, so with a deeper reach it might go on.", "rev-vdW-DF2": 150.0, "r²SCAN+rVV10": 200.0, "optB88-vdW": 100.0, "RPBE": 375.0}, {"member": "CoCp(CO)2", "note": "As the precursor lands, a ligand already lets go of much of its hold on the metal, so its binding includes that, and its first barriers aren't those of the whole molecule. Whether a search finds such a form is partly chance, and can make similar precursors' binding differ by over 2 eV. The precursor's carbon has no sink in the model's main runs, so any that stays shuts the face, and limits the growth by assumption. A lack of deposition by the precursor alone, or a window's upper end, is therefore no sign that it's stable. In the other limit, if its carbon can also become graphite with no barrier, which may be too easy, the precursor alone first goes on depositing at 450 °C in rev-vdW-DF2. Only bare C atoms and chains become graphite, so any other fragments can jam the face, and delay that by over 100 K.", "rev-vdW-DF2": 0.0, "r²SCAN+rVV10": 0.0, "optB88-vdW": 0.0, "RPBE": 0.0}, {"member": "CoH(PF3)4", "note": "Any metal from the precursor by itself grows at this compound face's rates, though it would soon cover the face, so such growth may be false. ", "rev-vdW-DF2": 0.0, "r²SCAN+rVV10": 0.0, "optB88-vdW": 0.0, "RPBE": 0.0}]}]}